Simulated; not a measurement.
{"formula": "Sc2IrPt3Sn4", "space_group": "P-4m2", "property": "plasma frequency and Fermi velocity", "method": {"name": "r²SCAN", "program": "The DFT code and BoltzTraP2 26.3.1", "known_error": "In our tests on 28 metals, its plasma frequencies missed the measured ones by 13% in the median and were mostly too high, most of all in the magnets Fe and FeSn, at 1.7 and 2.6 times the measured."}, "notes": ["BoltzTraP2 interpolated the bands from 266 irreducible k-points. The sums over the Fermi surface are at 300 K, without spin–orbit coupling. The plasma frequency is Drude's, unscreened. All electrons are taken to have one mean free path λ, which isn't calculated. Correlations that make electrons heavier are left out."], "caution": "The crystal's structure or ground state is in some doubt; see the notes after the results.", "structure": {"cell": {"a": 4.224, "c": 11.552}, "sites": [["Sc", "2g", 0, 0.5, 0.2136], ["Pt", "1a", 0, 0, 0], ["Pt", "2g", 0, 0.5, 0.6422], ["Ir", "1b", 0.5, 0.5, 0], ["Sn", "1c", 0.5, 0.5, 0.5], ["Sn", "1d", 0, 0, 0.5], ["Sn", "2g", 0, 0.5, 0.8613]], "relaxed_in": "r²SCAN", "starting_structure": "a guess, made by putting other elements into a known structure and scaling its cell"}, "values": {"plasma_frequency_eV": 3.64, "rms_fermi_velocity_1e5_m_per_s": 4.24, "resistivity_times_mean_free_path_1e-16_ohm_m2": 18.0, "lowest_plasma_frequency_eV": 3.54, "highest_plasma_frequency_eV": 3.84, "resistivity_times_mean_free_path_along_best_axis_1e-16_ohm_m2": 15.7, "resistivity_times_mean_free_path_along_worst_axis_1e-16_ohm_m2": 19.4}, "ground_state": {"method": "r²SCAN", "program": "dft", "energy_above_hull_meV_per_atom": 278, "magnetic_order": "none"}, "notes_on_the_results": {"notes": ["The plasma frequency is 3.54 eV in the ab plane and 3.84 along c, with a root mean square of 3.64. On their own k-mesh, these sums have 0.58 states per eV and atom at the Fermi level.", "The resistivity times λ is 19.4 × 10⁻¹⁶ Ω m² in the ab plane and 15.7 along c, with a harmonic mean of 18.0.", "The remaining notes are on the crystal's structure and ground state.", "The crystal's relaxation moved far from the starting structure."]}, "run_times": {"this_property": ["r²SCAN single point with band energies (10 atoms, 256 k-points, bands at 50 k-points): 30 s on 4 vCPUs (AMD EPYC).", "r²SCAN single point with band energies, 4 runs (10 atoms, 256 k-points): from 11 s (bands at 105 k-points) to 34 s (bands at 320 k-points) on 16 vCPUs (AMD EPYC), summing to 93 s.", "BoltzTraP2, band interpolation and Boltzmann transport, 3 runs (10 atoms, 7 bands): from 3 s (50 irreducible k-points) to 5 s (266 irreducible k-points) on 4 vCPUs (AMD EPYC), summing to 11 s.", "Together these used 28 vCPU-minutes."]}}